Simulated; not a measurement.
{"material": "Fm-3m MgO(100) on Pnma MoO₃(100)", "family": "junctions of semiconductors and insulators", "design": {"substrate": "MoO3", "film": "MgO", "fit": 1}, "method": "One abrupt interface between two stoichiometric slabs in vacuum, at 0 K, with the film strained to the substrate. Indices are on the axes of each space group's standard setting. Each crystal was relaxed beforehand in r²SCAN+rVV10 in VASP. The learned potential PET-MAD ranked its faces and endings, and with D3 chose the arrangement, and but for magnetic metals and some other magnets set the film's thinning and inner displacements and each slab's far face, which DFT holds as they are. r²SCAN+rVV10 in our DFT code (PAW, 480 eV, dipole correction) relaxed up to 6 Å on each side of the interface, and the same atoms of each slab alone, for up to three pairs of endings. The values are those of the pair with the highest work of separation less the cost of its two cuts, which is the potential's less what the bare slabs gain in DFT. Band edges are those of the unstrained bulk crystals in HSE06, plus any spin–orbit shift from r²SCAN in VASP, lined up by the atoms' potentials in each slab's middle, and followed to the interface along any field there.", "check_against_measurements": {"summary": "The valence offsets were compared with published measurements on 103 pairs, whatever face was measured, and the conduction offsets on 40, many of them derived from measured gaps. They were 0.91 and 0.93 eV off (root mean square). Half of the valence offsets were within 0.38 eV, but 19 missed by over 1 eV, and the worst by 3.9 eV. Sorted afterwards, those with a face that is said to be made neutral by a partly filled plane, or with a warning of a field, did no better than predicting no change, and those with a gap of over 6 eV were about 1.2 eV off. The work and the dipole are unchecked. About a fifth of the library was added after this comparison: most of its magnets, ordered alloys and semimetals, every crystal of over 24 atoms, and those with Pr, Nd or a noble gas.", "properties": {"valence offset": {"bar": "missed, with a mean error in a change of 0.92 eV, against a bar of 0.35 and 1.76 for predicting no change", "least_change_taken_as_resolved": "0.95 eV"}, "conduction offset": {"bar": "missed, with a mean error in a change of 0.70 eV, against a bar of 0.35 and 1.42 for predicting no change", "least_change_taken_as_resolved": "0.95 eV"}}}, "known_limit": "Our DFT code often warns that a k-mesh, which is shifted off Γ, lacks the crystal's symmetry. For 107 bulk crystals with that warning, the HSE06 gaps were within 0.1 eV of VASP's. Its effect on the slabs is untested.", "warnings": ["Nothing tests how far the two crystals would react in time, or whether this interface could be grown. Other faces, endings or oxygen contents can give very different values."], "caution": "Some of these results are doubtful; see the notes after them.", "substrate": {"formula": "MoO3", "space_group": "Pnma", "lattice_lengths_A": [13.616, 3.687, 3.901], "face": "(100)", "cells_in_the_ending": 1, "outer_planes_before_relaxing": "O, MoO at 1.8 Å, O at 2.2 Å", "on_the_relaxed_bare_face": "each element's outermost atom lies at a depth of 0.0 Å for O and 1.7 Å for Mo", "hse06_gap_eV": 3.2, "r2scan_rvv10_gap_without_spin_orbit_coupling_eV": 2.25, "spin_orbit_coupling_included": true, "bare_ionisation_energy_eV": 9.57, "bare_electron_affinity_eV": 6.37}, "film": {"formula": "MgO", "space_group": "Fm-3m", "lattice_lengths_A": [4.185, 4.185, 4.185], "face": "(100)", "cells_in_the_ending": 1, "outer_planes_before_relaxing": "MgO, MgO at 2.1 Å", "on_the_relaxed_bare_face": "each element's outermost atom lies at a depth of 0.0 Å for O and 0.0 Å for Mg", "note": "The lattice lengths are the unstrained crystal's, and the bare levels the strained film's.", "hse06_gap_eV": 6.69, "r2scan_rvv10_gap_without_spin_orbit_coupling_eV": 5.78, "spin_orbit_coupling_included": false, "bare_ionisation_energy_eV": 6.35, "bare_electron_affinity_eV": -0.35}, "fit": "8 cells of MgO(100) on 5 of MoO₃(100), with [010] along [02-1], in 71.9 Å² and 264 atoms; the film is strained by +4.2% and −1.5% in the plane and −0.5% along its normal", "values": {"valence_offset_eV": 1.91, "conduction_offset_eV": 5.4, "work_of_separation_J_per_m2": 0.31, "shortest_distance_across_A": 2.33, "interface_dipole_eV": -1.32, "alignment": "staggered (type II), with the lower conduction edge in MoO₃ and the higher valence edge in MgO"}, "standard_errors": {}, "definitions": {"valence_offset_eV": "The film's valence edge less the substrate's.", "conduction_offset_eV": "The film's conduction edge less the substrate's.", "work_of_separation_J_per_m2": "The energy to part the interface into two relaxed slabs, with the film still strained.", "shortest_distance_across_A": "The shortest distance between an atom of the substrate and one of the film.", "interface_dipole_eV": "How far joining raises the film's levels against the substrate's, from where a common vacuum level puts them."}, "search": ["the learned potential PET-MAD, with D3's dispersion, relaxed 32 placings, and has a work of separation of 0.82 J/m² for this one", "MoO₃ ends, before relaxing and in one cell of its face, in O, MoO at 1.8 Å, O at 2.2 Å", "MgO ends, before relaxing and in one cell of its face, in MgO, MgO at 2.1 Å"], "other_endings": [], "bonding": "shortest distance across 2.33 Å (Mg–O, the film's atom first); contacts within 1.17 times their covalent radii and 0.7 Å of both atoms' shortest: Mg–O 2.8 per nm² at 2.33–2.39 Å", "structure": {"cell_A": [[-7.374, 3.901, 0.0], [-3.687, -7.803, 0.0], [0.0, 0.0, 53.76]], "symbols": "O Mo O O O O Mo O O Mo O O O O Mo O O Mo O O O O Mo O O Mo O O O O Mo O O Mo O O O O Mo O O Mo O O O O Mo O O Mo O O O O Mo O O Mo O O O O Mo O O Mo O O O O Mo O O Mo O O O O Mo O O Mo O O O O Mo O O Mo O O O O Mo O O Mo O O O O Mo O O Mo O O O O Mo O O Mo O O O O Mo O Mg O Mg O Mg O Mg O Mg O Mg O Mg O Mg O Mg O Mg O Mg O Mg O Mg O Mg O Mg O Mg O Mg O Mg O Mg O Mg O Mg O Mg O Mg O Mg O Mg O Mg O Mg O Mg O Mg O Mg O Mg O Mg O Mg O Mg O Mg O Mg O Mg O Mg O Mg O Mg O Mg O Mg O Mg O Mg O Mg O Mg O Mg O Mg O Mg O Mg O Mg O Mg O Mg O Mg O Mg O Mg O Mg O Mg O Mg O Mg O Mg O Mg O Mg O Mg O Mg O Mg O Mg O Mg O Mg O Mg O Mg O Mg O", "substrate_atoms": 120, "positions_from_the_learned_potential_A": [[-6.45, -3.79, 7.44], [-6.45, -3.62, 9.1], [-6.46, -1.89, 9.32], [-4.61, -3.92, 9.64], [-6.46, 0.0, 11.48], [-4.61, -2.02, 11.78], [-4.61, -0.29, 12.0], [-4.61, -0.13, 13.67], [-6.45, -2.08, 14.26], [-6.45, -2.25, 15.93], [-6.45, -0.08, 16.15], [-4.61, -1.95, 16.46], [-6.45, -1.95, 18.28], [-4.61, -3.82, 18.59], [-4.61, -1.65, 18.81], [-4.61, -1.82, 20.48], [-6.45, -3.77, 21.07], [-6.45, -3.62, 22.73], [-6.43, -1.88, 22.97], [-4.61, -3.92, 23.35], [-6.48, 0.02, 25.06], [-4.61, -1.94, 25.39], [-4.64, -0.23, 25.63], [-4.84, -0.02, 27.3], [-6.45, 0.11, 7.44], [-6.45, 0.28, 9.1], [-6.46, 2.02, 9.32], [-4.61, -0.02, 9.64], [-10.14, -3.9, 11.48], [-4.61, 1.88, 11.78], [-8.3, -4.19, 12.0], [-8.3, -4.04, 13.67], [-6.45, 1.82, 14.26], [-6.45, 1.65, 15.93], [-10.14, -3.98, 16.15], [-4.61, 1.95, 16.46], [-6.45, 1.95, 18.28], [-4.61, 0.08, 18.59], [-4.61, 2.25, 18.81], [-4.61, 2.08, 20.48], [-6.45, 0.13, 21.07], [-6.46, 0.29, 22.73], [-6.46, 2.03, 22.98], [-4.6, 0.03, 23.33], [-10.17, -3.91, 25.28], [-4.62, 1.92, 25.47], [-8.28, -4.15, 25.64], [-8.08, -3.91, 27.31], [-2.77, -3.79, 7.44], [-2.77, -3.62, 9.1], [-2.77, -1.89, 9.32], [-8.3, -0.02, 9.64], [-2.77, 0.0, 11.48], [-8.3, 1.88, 11.78], [-0.92, -0.29, 12.0], [-0.92, -0.13, 13.67], [-2.77, -2.08, 14.26], [-2.77, -2.25, 15.93], [-2.77, -0.08, 16.15], [-8.3, 1.95, 16.46], [-2.77, -1.95, 18.28], [-8.3, 0.08, 18.59], [-0.92, -1.65, 18.81], [-0.92, -1.82, 20.48], [-2.77, -3.77, 21.07], [-2.77, -3.62, 22.73], [-2.78, -1.89, 22.99], [-8.3, -0.03, 23.28], [-2.76, 0.04, 25.25], [-8.32, 1.83, 25.31], [-0.95, -0.38, 25.72], [-1.06, -0.52, 27.39], [-2.77, 0.11, 7.44], [-2.77, 0.28, 9.1], [-6.46, -5.79, 9.32], [-0.93, -0.02, 9.64], [-6.46, -3.9, 11.48], [-4.61, -5.92, 11.78], [-4.61, -4.19, 12.0], [-4.61, -4.04, 13.67], [-6.45, -5.99, 14.26], [-6.45, -6.15, 15.93], [-6.45, -3.98, 16.15], [-4.61, -5.85, 16.46], [-6.45, -5.85, 18.28], [-0.92, 0.08, 18.59], [-4.61, -5.55, 18.81], [-4.61, -5.72, 20.48], [-2.77, 0.13, 21.07], [-2.76, 0.3, 22.72], [-6.45, -5.77, 22.97], [-0.93, 0.02, 23.3], [-6.43, -3.91, 25.1], [-4.61, -5.9, 25.76], [-4.6, -4.16, 25.64], [-4.54, -3.67, 27.27], [-10.14, -3.79, 7.44], [-10.14, -3.62, 9.1], [-2.77, -5.79, 9.32], [-8.3, -3.92, 9.64], [-2.77, -3.9, 11.48], [-8.3, -2.02, 11.78], [-8.3, -0.29, 12.0], [-8.3, -0.13, 13.67], [-10.14, -2.08, 14.26], [-10.14, -2.25, 15.93], [-2.77, -3.98, 16.15], [-8.3, -1.95, 16.46], [-2.77, -5.85, 18.28], [-8.3, -3.82, 18.59], [-8.3, -1.65, 18.81], [-8.3, -1.82, 20.48], [-10.14, -3.77, 21.07], [-10.15, -3.62, 22.73], [-2.77, -5.79, 22.99], [-8.31, -3.9, 23.34], [-2.76, -3.92, 25.11], [-8.3, -2.03, 25.38], [-8.3, -0.3, 25.59], [-8.23, -0.16, 27.28], [-4.36, -2.52, 46.3], [-3.44, -0.57, 46.32], [-3.43, -0.57, 44.22], [-4.36, -2.52, 44.21], [-6.2, -6.42, 42.14], [-3.43, -0.57, 42.13], [-3.43, -0.57, 40.06], [-5.28, 0.41, 40.06], [-4.35, -2.52, 37.98], [-3.43, -0.57, 37.98], [-3.43, -0.57, 35.9], [-1.59, -1.54, 35.9], [-4.36, -2.52, 33.79], [-3.43, -0.58, 33.85], [-3.44, -0.59, 31.69], [-4.36, -2.52, 31.76], [-4.37, -2.56, 29.56], [-3.4, -0.57, 29.68], [-8.04, -0.57, 46.3], [-7.12, 1.38, 46.32], [-7.12, 1.38, 44.22], [-8.04, -0.57, 44.21], [-9.89, -4.47, 42.14], [-7.12, 1.38, 42.13], [-7.12, 1.38, 40.06], [-1.59, -1.54, 40.06], [-8.04, -0.57, 37.98], [-7.12, 1.38, 37.98], [-7.12, 1.38, 35.9], [-5.28, 0.41, 35.9], [-8.04, -0.57, 33.78], [-7.12, 1.38, 33.85], [-7.12, 1.36, 31.68], [-8.04, -0.56, 31.75], [-8.06, -0.56, 29.5], [-7.11, 1.42, 29.65], [-1.59, -1.54, 46.3], [-4.36, -7.4, 46.32], [-4.36, -7.4, 44.22], [-1.59, -1.55, 44.21], [-3.43, -5.45, 42.14], [-4.36, -7.4, 42.13], [-4.35, -7.4, 40.06], [-6.2, -6.42, 40.06], [-1.59, -1.54, 37.98], [-4.35, -7.4, 37.98], [-4.35, -7.4, 35.9], [-9.88, -4.47, 35.9], [-1.59, -1.55, 33.79], [-4.35, -7.4, 33.86], [-4.35, -7.4, 31.75], [-1.58, -1.55, 31.77], [-1.57, -1.51, 29.58], [-4.33, -7.34, 29.76], [-6.2, -6.42, 46.3], [-5.28, -4.47, 46.32], [-5.28, -4.47, 44.22], [-6.2, -6.42, 44.21], [-4.36, -2.52, 42.14], [-5.28, -4.47, 42.13], [-5.28, -4.47, 40.06], [-7.12, -3.5, 40.06], [-6.2, -6.42, 37.98], [-5.28, -4.47, 37.98], [-5.28, -4.47, 35.9], [-3.43, -5.45, 35.9], [-6.2, -6.43, 33.8], [-5.28, -4.47, 33.86], [-5.29, -4.46, 31.72], [-6.21, -6.43, 31.8], [-6.19, -6.43, 29.7], [-5.31, -4.51, 29.72], [-5.28, 0.41, 46.3], [-8.04, -5.45, 46.32], [-8.04, -5.44, 44.22], [-5.28, 0.41, 44.21], [-7.12, -3.5, 42.14], [-8.04, -5.45, 42.13], [-8.04, -5.45, 40.06], [-9.88, -4.47, 40.06], [-5.28, 0.41, 37.98], [-8.04, -5.45, 37.98], [-8.04, -5.45, 35.9], [-6.2, -6.42, 35.9], [-5.28, 0.4, 33.78], [-8.04, -5.45, 33.86], [-8.05, -5.46, 31.71], [-5.28, 0.39, 31.76], [-5.26, 0.39, 29.5], [-8.04, -5.47, 29.69], [-9.89, -4.47, 46.3], [-8.97, -2.52, 46.32], [-8.96, -2.52, 44.22], [-9.89, -4.47, 44.21], [-8.04, -0.57, 42.14], [-8.96, -2.52, 42.13], [-8.96, -2.52, 40.06], [-3.43, -5.45, 40.06], [-9.88, -4.47, 37.98], [-8.96, -2.52, 37.98], [-8.96, -2.52, 35.9], [-7.12, -3.5, 35.9], [-9.88, -4.48, 33.8], [-8.96, -2.52, 33.85], [-8.95, -2.5, 31.7], [-9.88, -4.47, 31.78], [-9.88, -4.46, 29.67], [-8.99, -2.51, 29.68], [-3.44, -5.45, 46.3], [-2.51, -3.5, 46.32], [-2.51, -3.49, 44.22], [-3.44, -5.45, 44.21], [-1.59, -1.55, 42.14], [-2.51, -3.5, 42.13], [-2.51, -3.5, 40.06], [-4.35, -2.52, 40.06], [-3.43, -5.45, 37.98], [-2.51, -3.5, 37.98], [-2.51, -3.5, 35.9], [-8.04, -0.57, 35.9], [-3.43, -5.44, 33.8], [-2.51, -3.49, 33.85], [-2.5, -3.48, 31.69], [-3.43, -5.43, 31.79], [-3.44, -5.44, 29.69], [-2.53, -3.5, 29.67], [-7.12, -3.5, 46.3], [-6.2, -1.55, 46.32], [-6.2, -1.54, 44.22], [-7.12, -3.5, 44.21], [-5.28, 0.4, 42.14], [-6.2, -1.54, 42.13], [-6.2, -1.54, 40.06], [-8.04, -0.57, 40.06], [-7.12, -3.5, 37.98], [-6.2, -1.54, 37.98], [-6.2, -1.54, 35.9], [-4.35, -2.52, 35.9], [-7.12, -3.49, 33.79], [-6.2, -1.55, 33.85], [-6.2, -1.54, 31.66], [-7.13, -3.49, 31.77], [-7.15, -3.52, 29.56], [-6.2, -1.58, 29.62]], "relaxed_positions_A": [[-6.45, -3.79, 7.44], [-6.45, -3.62, 9.1], [-6.46, -1.89, 9.32], [-4.61, -3.92, 9.64], [-6.46, 0.0, 11.48], [-4.61, -2.02, 11.78], [-4.61, -0.29, 12.0], [-4.61, -0.13, 13.67], [-6.45, -2.08, 14.26], [-6.45, -2.25, 15.93], [-6.45, -0.08, 16.15], [-4.61, -1.95, 16.46], [-6.45, -1.95, 18.28], [-4.61, -3.82, 18.59], [-4.61, -1.65, 18.81], [-4.61, -1.82, 20.48], [-6.45, -3.77, 21.07], [-6.45, -3.6, 22.74], [-6.44, -1.87, 22.95], [-4.6, -3.9, 23.29], [-6.46, 0.01, 25.04], [-4.6, -1.97, 25.37], [-4.63, -0.24, 25.6], [-4.79, -0.06, 27.28], [-6.45, 0.11, 7.44], [-6.45, 0.28, 9.1], [-6.46, 2.02, 9.32], [-4.61, -0.02, 9.64], [-10.14, -3.9, 11.48], [-4.61, 1.88, 11.78], [-8.3, -4.19, 12.0], [-8.3, -4.04, 13.67], [-6.45, 1.82, 14.26], [-6.45, 1.65, 15.93], [-10.14, -3.98, 16.15], [-4.61, 1.95, 16.46], [-6.45, 1.95, 18.28], [-4.61, 0.08, 18.59], [-4.61, 2.25, 18.81], [-4.61, 2.08, 20.48], [-6.45, 0.13, 21.07], [-6.45, 0.31, 22.73], [-6.46, 2.04, 22.96], [-4.61, 0.03, 23.28], [-10.15, -3.91, 25.19], [-4.61, 1.91, 25.45], [-8.27, -4.14, 25.62], [-8.09, -3.92, 27.28], [-2.77, -3.79, 7.44], [-2.77, -3.62, 9.1], [-2.77, -1.89, 9.32], [-8.3, -0.02, 9.64], [-2.77, 0.0, 11.48], [-8.3, 1.88, 11.78], [-0.92, -0.29, 12.0], [-0.92, -0.13, 13.67], [-2.77, -2.08, 14.26], [-2.77, -2.25, 15.93], [-2.77, -0.08, 16.15], [-8.3, 1.95, 16.46], [-2.77, -1.95, 18.28], [-8.3, 0.08, 18.59], [-0.92, -1.65, 18.81], [-0.92, -1.82, 20.48], [-2.77, -3.77, 21.07], [-2.76, -3.6, 22.73], [-2.77, -1.87, 22.96], [-8.3, -0.0, 23.25], [-2.77, 0.02, 25.09], [-8.3, 1.85, 25.31], [-0.95, -0.32, 25.63], [-1.11, -0.39, 27.3], [-2.77, 0.11, 7.44], [-2.77, 0.28, 9.1], [-6.46, -5.79, 9.32], [-0.93, -0.02, 9.64], [-6.46, -3.9, 11.48], [-4.61, -5.92, 11.78], [-4.61, -4.19, 12.0], [-4.61, -4.04, 13.67], [-6.45, -5.99, 14.26], [-6.45, -6.15, 15.93], [-6.45, -3.98, 16.15], [-4.61, -5.85, 16.46], [-6.45, -5.85, 18.28], [-0.92, 0.08, 18.59], [-4.61, -5.55, 18.81], [-4.61, -5.72, 20.48], [-2.77, 0.13, 21.07], [-2.76, 0.3, 22.73], [-6.45, -5.77, 22.95], [-0.92, 0.02, 23.28], [-6.43, -3.91, 25.06], [-4.61, -5.93, 25.61], [-4.59, -4.16, 25.61], [-4.53, -3.78, 27.24], [-10.14, -3.79, 7.44], [-10.14, -3.62, 9.1], [-2.77, -5.79, 9.32], [-8.3, -3.92, 9.64], [-2.77, -3.9, 11.48], [-8.3, -2.02, 11.78], [-8.3, -0.29, 12.0], [-8.3, -0.13, 13.67], [-10.14, -2.08, 14.26], [-10.14, -2.25, 15.93], [-2.77, -3.98, 16.15], [-8.3, -1.95, 16.46], [-2.77, -5.85, 18.28], [-8.3, -3.82, 18.59], [-8.3, -1.65, 18.81], [-8.3, -1.82, 20.48], [-10.14, -3.77, 21.07], [-10.14, -3.61, 22.73], [-2.77, -5.78, 22.96], [-8.3, -3.89, 23.29], [-2.76, -3.92, 25.07], [-8.29, -2.01, 25.36], [-8.28, -0.27, 25.6], [-8.23, -0.17, 27.28], [-4.36, -2.53, 46.31], [-3.44, -0.58, 46.33], [-3.44, -0.58, 44.24], [-4.37, -2.53, 44.22], [-6.21, -6.43, 42.16], [-3.44, -0.58, 42.14], [-3.44, -0.58, 40.07], [-5.28, 0.4, 40.07], [-4.36, -2.53, 37.99], [-3.44, -0.58, 37.99], [-3.44, -0.58, 35.91], [-1.6, -1.55, 35.91], [-4.36, -2.52, 33.82], [-3.44, -0.58, 33.83], [-3.44, -0.59, 31.73], [-4.37, -2.53, 31.74], [-4.37, -2.55, 29.63], [-3.41, -0.58, 29.66], [-8.05, -0.58, 46.31], [-7.13, 1.37, 46.33], [-7.13, 1.38, 44.24], [-8.05, -0.58, 44.22], [-9.89, -4.48, 42.16], [-7.13, 1.37, 42.14], [-7.13, 1.37, 40.07], [-1.6, -1.55, 40.07], [-8.05, -0.58, 37.99], [-7.13, 1.37, 37.99], [-7.13, 1.37, 35.91], [-5.28, 0.4, 35.91], [-8.05, -0.57, 33.82], [-7.13, 1.37, 33.82], [-7.12, 1.36, 31.72], [-8.05, -0.57, 31.72], [-8.06, -0.56, 29.57], [-7.12, 1.4, 29.63], [-1.6, -1.55, 46.31], [-4.36, -7.4, 46.33], [-4.36, -7.4, 44.24], [-1.6, -1.55, 44.22], [-3.44, -5.45, 42.16], [-4.36, -7.4, 42.14], [-4.36, -7.4, 40.07], [-6.21, -6.43, 40.07], [-1.6, -1.55, 37.99], [-4.36, -7.4, 37.99], [-4.36, -7.4, 35.91], [-9.89, -4.48, 35.91], [-1.6, -1.56, 33.82], [-4.36, -7.41, 33.84], [-4.36, -7.4, 31.77], [-1.59, -1.56, 31.75], [-1.58, -1.53, 29.65], [-4.34, -7.37, 29.73], [-6.21, -6.43, 46.31], [-5.29, -4.48, 46.33], [-5.29, -4.48, 44.24], [-6.21, -6.43, 44.22], [-4.36, -2.53, 42.16], [-5.29, -4.48, 42.14], [-5.28, -4.48, 40.07], [-7.13, -3.5, 40.07], [-6.21, -6.43, 37.99], [-5.28, -4.48, 37.99], [-5.28, -4.48, 35.91], [-3.44, -5.45, 35.91], [-6.21, -6.43, 33.83], [-5.29, -4.47, 33.83], [-5.29, -4.47, 31.75], [-6.21, -6.43, 31.77], [-6.2, -6.43, 29.71], [-5.31, -4.51, 29.69], [-5.29, 0.4, 46.31], [-8.05, -5.45, 46.33], [-8.05, -5.45, 44.24], [-5.29, 0.4, 44.22], [-7.13, -3.5, 42.16], [-8.05, -5.45, 42.14], [-8.05, -5.45, 40.07], [-9.89, -4.48, 40.07], [-5.28, 0.4, 37.99], [-8.05, -5.45, 37.99], [-8.05, -5.45, 35.91], [-6.21, -6.43, 35.91], [-5.29, 0.39, 33.82], [-8.05, -5.46, 33.83], [-8.05, -5.46, 31.74], [-5.29, 0.39, 31.73], [-5.27, 0.39, 29.58], [-8.05, -5.47, 29.67], [-9.9, -4.48, 46.31], [-8.97, -2.53, 46.33], [-8.97, -2.53, 44.24], [-9.9, -4.48, 44.22], [-8.05, -0.58, 42.16], [-8.97, -2.53, 42.14], [-8.97, -2.53, 40.07], [-3.44, -5.45, 40.07], [-9.89, -4.48, 37.99], [-8.97, -2.53, 37.99], [-8.97, -2.53, 35.91], [-7.13, -3.5, 35.91], [-9.89, -4.48, 33.83], [-8.97, -2.52, 33.83], [-8.96, -2.51, 31.73], [-9.89, -4.48, 31.76], [-9.89, -4.47, 29.69], [-8.99, -2.52, 29.65], [-3.44, -5.45, 46.31], [-2.52, -3.5, 46.33], [-2.52, -3.5, 44.24], [-3.44, -5.45, 44.22], [-1.6, -1.55, 42.16], [-2.52, -3.5, 42.14], [-2.52, -3.5, 40.07], [-4.36, -2.53, 40.07], [-3.44, -5.45, 37.99], [-2.52, -3.5, 37.99], [-2.52, -3.5, 35.91], [-8.05, -0.58, 35.91], [-3.44, -5.45, 33.83], [-2.52, -3.5, 33.83], [-2.51, -3.5, 31.73], [-3.44, -5.44, 31.77], [-3.45, -5.45, 29.71], [-2.54, -3.5, 29.65], [-7.13, -3.5, 46.31], [-6.21, -1.55, 46.33], [-6.21, -1.55, 44.24], [-7.13, -3.5, 44.22], [-5.29, 0.4, 42.16], [-6.21, -1.55, 42.14], [-6.21, -1.55, 40.07], [-8.05, -0.58, 40.07], [-7.13, -3.5, 37.99], [-6.21, -1.55, 37.99], [-6.21, -1.55, 35.91], [-4.36, -2.53, 35.91], [-7.13, -3.5, 33.82], [-6.21, -1.55, 33.82], [-6.21, -1.55, 31.7], [-7.13, -3.5, 31.74], [-7.15, -3.52, 29.62], [-6.21, -1.57, 29.61]], "largest_force_eV_per_A": 0.043}, "notes_on_the_results": {"warnings": ["The joined cell has next to no gap in r²SCAN, so the offsets depend on how the states there are filled."]}, "run_times": ["structure search with the learned potential PET-MAD and D3 (264 atoms): 543 s on 16 vCPUs (AMD EPYC).", "r²SCAN+rVV10 potentials and edges of a bulk crystal in our DFT code, 2 runs (2 to 16 atoms): 6 s each on 16 vCPUs (AMD EPYC, Intel Xeon).", "HSE06 band edges of a bulk crystal in our DFT code, 2 runs (2 to 16 atoms): 4 to 13 s each on 16 vCPUs (AMD EPYC, Intel Xeon).", "r²SCAN+rVV10 relaxation of a slab in our DFT code, 3 runs (120 to 264 atoms): 81 to 785 s each on 16 vCPUs (AMD EPYC).", "r²SCAN+rVV10 single point of a slab in our DFT code (264 atoms): 471 s on 60 vCPUs (Intel Xeon).", "r²SCAN+rVV10 single point of a slab in our DFT code, 2 runs (120 to 144 atoms): 67 to 112 s each on 16 vCPUs (AMD EPYC)."]}